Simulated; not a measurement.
{"series": "Wet etching of SiF₃–C≡CH, with 3 further water molecules", "what_changes": "the etchant", "about": "These values are gathered from the members' own records, and the series may have further members that aren't given here. A pair of members is compared in the methods that have both. The methods disagree on it if two put it in opposite orders, each by more than any stated margin, and it's otherwise too close to tell if one is within that margin. Signs are counted likewise. A percentage is null where the mean size is within the margin. Agreement between methods doesn't show that they're right.", "quantities": [{"quantity": "the free-energy barrier at 25 °C, in kJ/mol, as the largest rise from the separate reactants, their complex or an intermediate", "methods_and_checks": ["Each cluster is a free molecule, whose name gives the bond that breaks after a dash, or as atoms 1 and 2 of its SMILES, and one step's rate isn't a film's etch rate. The functionals' values are def2-TZVPD single points by PySCF 2.15.1, in SMD water unless another continuum is named, on B3LYP-D4's structures, which a learned potential proposed, and with B3LYP-D4's vibrations. Any CCSD(T) is Psi4 1.11's DLPNO, with MP2's correction to the basis limit and ωB97M-V's solvation. The separate reactants are the cluster alone, and the etchant with its waters, each at 1 mol/L but for water, which is pure. Every method's barrier is along the path whose top is the lowest found by ωB97M-V, though it may start from a minimum beside that path, and every method's highest free energy is on that same path, which needn't be the lowest by the other methods. These calculations missed their check against measurements. ωB97M-V's barriers are 13 kJ/mol (17%) off on average for molecules in water, and order 49 of 53 clearly different pairs rightly, but its differences are about as far off as the measured ones are large. Against films' etch rates it's 27 kJ/mol (30%) off for Si, Ge and their compounds, and 44 (54%) too low for metals' oxides. It orders only 24 of 35 clear pairs of films rightly, and wrongly makes nitride faster than silica in dilute HF, and Ge slower than Si in H₂O₂.", {"for": ["OH⁻", "H₃O⁺ (hydrolysis)"], "about": "Water's own path also runs in such a bath, so a barrier above water's doesn't mean that this etchant slows the step."}, {"for": ["H₃O⁺ (hydrolysis)"], "about": "H₃O⁺ has to stay beside the bond, and one of its own few waters attacks, so its barrier is probably higher than in a bath. "}], "members": [{"member": "water", "note": "Associative.", "ωB97M-V": 78.1, "PBE0-D3(BJ)": 73.3, "r²SCAN-D4": 62.7, "LC-ωPBE-D3(BJ)": 84.1, "CCSD(T)": 93.6, "ωB97M-V in C-PCM": 88.1}, {"member": "OH⁻", "note": "Associative.", "ωB97M-V": 84.0, "PBE0-D3(BJ)": 84.1, "r²SCAN-D4": 79.1, "LC-ωPBE-D3(BJ)": 96.4, "CCSD(T)": 86.0, "ωB97M-V in C-PCM": 83.1}, {"member": "H₃O⁺ (hydrolysis)", "note": "Associative.", "PBE0-D3(BJ)": 117.8, "r²SCAN-D4": 104.6, "LC-ωPBE-D3(BJ)": 127.2, "CCSD(T)": 143.5, "ωB97M-V in C-PCM": 142.7}]}, {"quantity": "the path's highest free energy above the separate reactants at 25 °C, in kJ/mol", "methods_and_checks": ["Each cluster is a free molecule, whose name gives the bond that breaks after a dash, or as atoms 1 and 2 of its SMILES, and one step's rate isn't a film's etch rate. The functionals' values are def2-TZVPD single points by PySCF 2.15.1, in SMD water unless another continuum is named, on B3LYP-D4's structures, which a learned potential proposed, and with B3LYP-D4's vibrations. Any CCSD(T) is Psi4 1.11's DLPNO, with MP2's correction to the basis limit and ωB97M-V's solvation. The separate reactants are the cluster alone, and the etchant with its waters, each at 1 mol/L but for water, which is pure. Every method's barrier is along the path whose top is the lowest found by ωB97M-V, though it may start from a minimum beside that path, and every method's highest free energy is on that same path, which needn't be the lowest by the other methods. These calculations missed their check against measurements. ωB97M-V's barriers are 13 kJ/mol (17%) off on average for molecules in water, and order 49 of 53 clearly different pairs rightly, but its differences are about as far off as the measured ones are large. Against films' etch rates it's 27 kJ/mol (30%) off for Si, Ge and their compounds, and 44 (54%) too low for metals' oxides. It orders only 24 of 35 clear pairs of films rightly, and wrongly makes nitride faster than silica in dilute HF, and Ge slower than Si in H₂O₂.", {"for": ["OH⁻", "H₃O⁺ (hydrolysis)"], "about": "Water's own path also runs in such a bath, so a barrier above water's doesn't mean that this etchant slows the step."}, {"for": ["H₃O⁺ (hydrolysis)"], "about": "H₃O⁺ has to stay beside the bond, and one of its own few waters attacks, so its barrier is probably higher than in a bath. "}], "members": [{"member": "water", "ωB97M-V": 77.4, "PBE0-D3(BJ)": 70.2, "r²SCAN-D4": 56.0, "LC-ωPBE-D3(BJ)": 78.7, "CCSD(T)": 93.6, "ωB97M-V in C-PCM": 88.1}, {"member": "OH⁻", "ωB97M-V": 34.0, "PBE0-D3(BJ)": 35.7, "r²SCAN-D4": 31.8, "LC-ωPBE-D3(BJ)": 36.7, "CCSD(T)": 36.0, "ωB97M-V in C-PCM": 42.0}, {"member": "H₃O⁺ (hydrolysis)", "PBE0-D3(BJ)": 117.8, "r²SCAN-D4": 104.6, "LC-ωPBE-D3(BJ)": 127.2, "CCSD(T)": 143.5, "ωB97M-V in C-PCM": 142.7}]}]}